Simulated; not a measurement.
{"formula": "FrKF4", "space_group": "C2/c", "property": "effective masses", "method": {"name": "r²SCAN without spin–orbit coupling or phonons, as the bare bands' conductivity masses, averaged over each edge's carriers at 300 K", "program": "The DFT code and BoltzTraP2 26.3.1"}, "notes": ["A carrier's mass is the harmonic mean over directions.", "The distance to the next band is the least at one k-point, among the states within 0.1 eV of the edge.", "Spin–orbit coupling on its heavy atoms can change the masses markedly.", "The moments are held in their order, which a real crystal may have lost at 300 K. Another order, even of nearly the same energy, can halve or double a heavy mass.", "Values are capped at 50 mₑ. A heavier mass is only rough, and the interpolation's noise can make it far too light.", "The remaining notes are on the crystal's structure and ground state.", "Nearly all the compounds of Fr from which the hull is built are copies of like elements' compounds, so a missing competing phase is likelier than usual.", "Where the moments lie on non-metals, the gap in r²SCAN can be far narrower than a hybrid functional's.", "With spin–orbit coupling a gap in r²SCAN is usually too narrow, so it needn't be nearer the real one than the gap without.", "r²SCAN can choose the wrong magnetic order, or give one to a crystal that really has none."], "caution": "Some of these results are doubtful; see the notes after them.", "structure": {"cell": {"a": 10.711, "b": 11.2, "c": 7.234, "beta": 133.74}, "sites": [["Fr", "4e", 0, 0.1404, 0.25], ["K", "4e", 0, 0.5418, 0.25], ["F", "8f", 0.135, 0.3586, 0.1927], ["F", "8f", 0.249, 0.0103, 0.2474]], "relaxed_in": "r²SCAN", "starting_structure": "a guess, made by putting other elements into another crystal's structure, with its cell estimated from like compounds, by learned potentials and a fit to DFT's volumes"}, "values": {"electron_mass_mₑ": "over 50", "electron_masses_by_direction_mₑ": {"along b": "over 50", "at 2° from [10−1]": "over 50", "at 21° from the normal to the ab plane": "over 50"}, "electron_density_of_states_mass_mₑ": 43, "effective_density_of_conduction_states_at_300_K_per_cm3": 7.2e+21, "distance_to_the_next_conduction_band_of_its_spin_eV": 0.0, "hole_mass_mₑ": 28, "hole_masses_by_direction_mₑ": {"along b": 15, "at 19° from c": 42, "at 19° from the normal to the bc plane": "over 50"}, "hole_density_of_states_mass_mₑ": 15, "effective_density_of_valence_states_at_300_K_per_cm3": 1.5e+21, "distance_to_the_next_valence_band_of_its_spin_eV": 0.0}, "ground_state": {"method": "r²SCAN", "program": "dft", "energy_above_hull_meV_per_atom": 34, "magnetic_order": "antiferromagnetic"}, "notes_on_the_results": {"notes": ["Electrons: 320 mₑ along b, 460 at 2° from [10−1] and 2400 at 21° from the normal to the ab plane, with a harmonic mean of 530. Their density-of-states mass, with all bands and valleys, is 43.5 mₑ. Two bands of one spin meet at the edge, to within 5 meV.", "Holes: 14.8 mₑ along b, 42.3 at 19° from c and 70 at 19° from the normal to the bc plane, with a harmonic mean of 28.4. Their density-of-states mass, with all bands and valleys, is 15.2 mₑ. At the edge's own wavevector, the next band of its spin lies 0.06 eV lower. Among the states within 0.1 eV of the edge, that vertical distance falls to zero.", "The gap of these bands, 2.49 eV, is well under HSE06's, 4.34, so their edges may be other states than the real ones, or have other shapes.", "The magnetic cell is twice as large as the crystal's primitive cell. That folds the bands, so the next band can be the same one, brought from another wavevector.", "The interpolation failed our checks on a uniform k-mesh of 90 points, so these masses are from one of 240, with any finer points near the band edges."], "on_the_method": {"known_error": "We have no test on magnets or on bands as narrow as its electrons' and holes', whose masses depend strongly on the functional, and whose real carriers often hop as small polarons."}}, "run_times": {"this_property": ["r²SCAN single point with band energies, 10 runs (24 atoms, 64 k-points, spin-polarised): from 45 s (bands at 2 k-points) to 6.2 min (bands at 320 k-points) on 16 vCPUs, summing to 33 min.", "BoltzTraP2, band interpolation and Boltzmann transport, 2 runs (24 atoms, 34 bands): 5 s (90 irreducible k-points) and 10 s (578 irreducible k-points) on 4 vCPUs (Intel Xeon).", "Together these used 8.7 vCPU-hours."]}}